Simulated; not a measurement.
{"series": "Pairs of a vacancy of O with a defect on a site of O in rhombohedral LaAlO3, at the charge 0", "what_changes": "the partner", "about": "These values are gathered from the members' own records, and the series may have further members that aren't given here. A pair of members is compared in the methods that have both. The methods disagree on it if two put it in opposite orders, each by more than any stated margin, and it's otherwise too close to tell if one is within that margin. Signs are counted likewise. A percentage is null where the mean size is within the margin. Agreement between methods doesn't show that they're right.", "quantities": [{"quantity": "the relaxation volume, in Å³", "methods_and_checks": ["Plane-wave PAW DFT, from supercells' stresses, with each method on its own lattice. Against measurements, and as a share of their mean size, HSE06 missed the volumes of 12 dopants in Si, Ge, GaAs and diamond by 20% on average, the pressure shifts of 16 levels in Si, Ge, GaAs and InP by 19%, and the traceless dipoles of 6 defects in Si and diamond by 26%, with every clear sign right. Most of those levels' shifts are largely the band's own. No other host was checked, and so no oxide or nitride."], "members": [{"member": "N on a site of O", "HSE06": 1.3, "DD-r²SCAN": 1.4, "r²SCAN": 1.2}, {"member": "a vacancy of O", "HSE06": -2.1, "DD-r²SCAN": -2.1, "r²SCAN": -2.1}], "agreement": {"margin": 0.7, "all methods": {"on_each_member's_sign": {"agree": 2, "disagree": 0}, "on_each_pair's_order": {"agree": 1, "disagree": 0}}, "DD-r²SCAN against HSE06": {"on_each_member's_sign": {"agree": 2, "disagree": 0}, "on_each_pair's_order": {"agree": 1, "disagree": 0}, "mean_difference": 0.05, "mean_absolute_difference_as_percent_of_the_mean_size": 2.9, "mean_absolute_difference_in_changes_between_members_as_percent_of_their_mean_size": 2.9}, "r²SCAN against HSE06": {"on_each_member's_sign": {"agree": 2, "disagree": 0}, "on_each_pair's_order": {"agree": 1, "disagree": 0}, "mean_difference": -0.05, "mean_absolute_difference_as_percent_of_the_mean_size": 2.9, "mean_absolute_difference_in_changes_between_members_as_percent_of_their_mean_size": 2.9}}}]}